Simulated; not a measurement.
{"material": "R-3 MgTiO₃(01-12) on Pnma NaMgF₃(010)", "family": "junctions of semiconductors and insulators", "design": {"substrate": "NaMgF3", "film": "MgTiO3", "fit": 1}, "method": "One abrupt interface between two stoichiometric slabs in vacuum, at 0 K, with the film strained to the substrate. Indices are on the axes of each space group's standard setting. Each crystal was relaxed beforehand in r²SCAN+rVV10 in VASP. The learned potential PET-MAD ranked its faces and endings, and with D3 chose the arrangement, and but for magnetic metals and some other magnets set the film's thinning and inner displacements and each slab's far face, which DFT holds as they are. r²SCAN+rVV10 in our DFT code (PAW, 480 eV, dipole correction) relaxed up to 6 Å on each side of the interface, and the same atoms of each slab alone, for up to three pairs of endings. The values are those of the pair with the highest work of separation less the cost of its two cuts, which is the potential's less what the bare slabs gain in DFT. Band edges are those of the unstrained bulk crystals in HSE06, plus any spin–orbit shift from r²SCAN in VASP, lined up by the atoms' potentials in each slab's middle, and followed to the interface along any field there.", "check_against_measurements": {"summary": "The valence offsets were compared with published measurements on 103 pairs, whatever face was measured, and the conduction offsets on 40, many of them derived from measured gaps. They were 0.91 and 0.93 eV off (root mean square). Half of the valence offsets were within 0.38 eV, but 19 missed by over 1 eV, and the worst by 3.9 eV. Sorted afterwards, those with a face that is said to be made neutral by a partly filled plane, or with a warning of a field, did no better than predicting no change, and those with a gap of over 6 eV were about 1.2 eV off. The work and the dipole are unchecked. About a fifth of the library was added after this comparison: most of its magnets, ordered alloys and semimetals, every crystal of over 24 atoms, and those with Pr, Nd or a noble gas.", "properties": {"valence offset": {"bar": "missed, with a mean error in a change of 0.92 eV, against a bar of 0.35 and 1.76 for predicting no change", "least_change_taken_as_resolved": "0.95 eV"}, "conduction offset": {"bar": "missed, with a mean error in a change of 0.70 eV, against a bar of 0.35 and 1.42 for predicting no change", "least_change_taken_as_resolved": "0.95 eV"}}}, "known_limit": "Our DFT code often warns that a k-mesh, which is shifted off Γ, lacks the crystal's symmetry. For 107 bulk crystals with that warning, the HSE06 gaps were within 0.1 eV of VASP's. Its effect on the slabs is untested.", "warnings": ["Nothing tests how far the two crystals would react in time, or whether this interface could be grown. Other faces, endings or oxygen contents can give very different values."], "substrate": {"formula": "NaMgF3", "space_group": "Pnma", "lattice_lengths_A": [5.442, 7.553, 5.269], "face": "(010)", "cells_in_the_ending": 1, "outer_planes_before_relaxing": "F₂, Mg₂ at 0.4 Å, F₂ at 0.8 Å, Na₂F₂ at 2.3 Å", "on_the_relaxed_bare_face": "each element's outermost atom lies at a depth of 0.0 Å for F, 0.5 Å for Mg and 2.2 Å for Na", "hse06_gap_eV": 9.61, "r2scan_rvv10_gap_without_spin_orbit_coupling_eV": 8.16, "spin_orbit_coupling_included": false, "bare_ionisation_energy_eV": 9.77, "bare_electron_affinity_eV": 0.16}, "film": {"formula": "MgTiO3", "space_group": "R-3", "lattice_lengths_A": [5.045, 5.045, 13.805], "face": "(01-12)", "cells_in_the_ending": 1, "outer_planes_before_relaxing": "O₂, MgTi at 0.4 Å, O₂ at 1.2 Å, MgTiO at 2.1 Å", "on_the_relaxed_bare_face": "each element's outermost atom lies at a depth of 0.0 Å for O, 0.4 Å for Mg and 0.5 Å for Ti", "note": "The lattice lengths are the unstrained crystal's, and the bare levels the strained film's.", "hse06_gap_eV": 5.27, "r2scan_rvv10_gap_without_spin_orbit_coupling_eV": 4.02, "spin_orbit_coupling_included": false, "bare_ionisation_energy_eV": 7.67, "bare_electron_affinity_eV": 2.4}, "fit": "1 cell of MgTiO₃(01-12) on 1 of NaMgF₃(010), with [2-1-10] along [001], in 28.7 Å² and 100 atoms; the film is strained by +4.4% and −0.1% in the plane and −1.7% along its normal", "values": {"valence_offset_eV": 2.03, "conduction_offset_eV": -2.32, "work_of_separation_J_per_m2": 1.86, "shortest_distance_across_A": 2.0, "interface_dipole_eV": -0.08, "alignment": "straddling (type I), with the lower conduction edge in MgTiO₃ and the higher valence edge in MgTiO₃"}, "standard_errors": {}, "definitions": {"valence_offset_eV": "The film's valence edge less the substrate's.", "conduction_offset_eV": "The film's conduction edge less the substrate's.", "work_of_separation_J_per_m2": "The energy to part the interface into two relaxed slabs, with the film still strained.", "shortest_distance_across_A": "The shortest distance between an atom of the substrate and one of the film.", "interface_dipole_eV": "How far joining raises the film's levels against the substrate's, from where a common vacuum level puts them."}, "search": ["the learned potential PET-MAD, with D3's dispersion, relaxed 32 placings of 2 pairs of endings, and has a work of separation of 1.98 J/m² for this one", "NaMgF₃ ends, before relaxing and in one cell of its face, in F₂, Mg₂ at 0.4 Å, F₂ at 0.8 Å, Na₂F₂ at 2.3 Å", "MgTiO₃ ends, before relaxing and in one cell of its face, in O₂, MgTi at 0.4 Å, O₂ at 1.2 Å, MgTiO at 2.1 Å"], "other_endings": ["in the same DFT with NaMgF₃ ending in Na₂F₂, F₂ at 1.5 Å, Mg₂ at 1.9 Å, F₂ at 2.3 Å, which ranks 0.18 J/m² behind: valence offset +2.80 eV, conduction offset −1.55 eV, dipole +1.23 eV and work of separation 1.68 J/m², with a bare ionisation energy of 9.23 eV for NaMgF₃ and Mg–F nearest across (its joined cell's furthest atom, of Ti, moved 0.24 Å)"], "bonding": "shortest distance across 2.00 Å (Mg–F, the film's atom first); contacts within 1.17 times their covalent radii and 0.7 Å of both atoms' shortest: Mg–F 3.5 per nm² at 2.00 Å, O–Mg 7.0 per nm² at 2.01–2.07 Å, Ti–F 3.5 per nm² at 2.13 Å", "structure": {"cell_A": [[5.269, 0.0, 0.0], [0.0, 5.442, 0.0], [0.0, 0.0, 50.4]], "symbols": "Na Na F F F F Mg Mg F F Na Na F F F F Mg Mg F F Na Na F F F F Mg Mg F F Na Na F F F F Mg Mg F F Na Na F F F F Mg Mg F F O O Ti Mg O O Mg Ti O O O O Ti Mg O O Mg Ti O O O O Ti Mg O O Mg Ti O O O O Ti Mg O O Mg Ti O O O O Ti Mg O O Mg Ti O O", "substrate_atoms": 50, "positions_from_the_learned_potential_A": [[2.7, 0.33, 7.56], [5.2, 3.05, 7.56], [3.04, 2.55, 7.39], [4.86, 5.27, 7.39], [1.02, 1.64, 8.93], [1.61, 4.36, 8.93], [0.01, 0.01, 9.29], [2.62, 2.73, 9.29], [4.24, 3.81, 9.67], [3.67, 1.09, 9.67], [2.71, 5.14, 11.21], [5.19, 2.42, 11.22], [2.13, 2.89, 11.2], [0.5, 0.17, 11.2], [3.68, 1.1, 12.72], [4.22, 3.82, 12.72], [2.63, 2.72, 13.1], [0.0, 0.0, 13.1], [1.59, 4.34, 13.48], [1.05, 1.62, 13.48], [2.56, 0.3, 14.99], [0.07, 3.02, 14.99], [3.14, 2.55, 14.99], [4.76, 5.27, 14.99], [1.05, 1.62, 16.5], [1.59, 4.34, 16.5], [0.0, 0.0, 16.88], [2.63, 2.72, 16.88], [4.22, 3.82, 17.26], [3.68, 1.1, 17.26], [2.71, 5.15, 18.77], [5.19, 2.43, 18.77], [2.13, 2.89, 18.77], [0.51, 0.17, 18.77], [3.68, 1.11, 20.29], [4.22, 3.83, 20.28], [2.65, 2.73, 20.67], [5.26, 0.0, 20.67], [1.58, 4.34, 21.03], [1.06, 1.61, 21.04], [2.53, 0.33, 22.52], [0.11, 3.05, 22.51], [3.2, 2.55, 22.58], [4.7, 5.26, 22.58], [1.06, 1.6, 23.92], [1.56, 4.31, 23.92], [0.02, 0.06, 24.45], [2.6, 2.76, 24.45], [4.37, 3.67, 24.95], [3.5, 0.96, 24.89], [1.91, 3.01, 43.01], [1.0, 0.21, 42.92], [2.44, 4.65, 42.5], [0.18, 2.08, 42.61], [3.79, 0.73, 42.08], [4.29, 3.62, 41.94], [2.71, 2.21, 41.2], [5.17, 5.09, 41.23], [1.76, 4.38, 40.8], [0.76, 1.59, 40.71], [4.56, 5.19, 39.48], [3.56, 2.43, 39.35], [0.03, 1.72, 39.03], [2.67, 4.39, 39.01], [1.07, 3.08, 38.31], [1.63, 0.54, 38.24], [0.01, 4.64, 37.53], [2.68, 1.9, 37.53], [4.41, 1.18, 37.23], [3.38, 3.85, 37.13], [1.95, 2.07, 35.81], [0.92, 4.75, 35.72], [2.65, 4.03, 35.41], [0.05, 1.29, 35.41], [3.7, 5.39, 34.7], [4.26, 2.87, 34.61], [2.64, 1.54, 33.9], [0.04, 4.23, 33.9], [1.77, 3.52, 33.6], [0.74, 0.75, 33.5], [4.58, 4.41, 32.18], [3.55, 1.64, 32.09], [0.01, 0.92, 31.78], [2.68, 3.62, 31.78], [1.07, 2.28, 31.08], [1.63, 5.18, 30.98], [0.02, 3.87, 30.29], [2.67, 1.11, 30.28], [4.41, 0.4, 29.98], [3.39, 3.08, 29.87], [1.95, 1.26, 28.58], [0.92, 3.89, 28.47], [2.78, 3.2, 28.13], [0.01, 0.58, 28.14], [3.67, 4.66, 27.48], [4.24, 2.14, 27.34], [2.57, 0.72, 26.64], [0.19, 3.58, 26.76], [1.76, 2.69, 26.33], [0.72, 5.33, 26.32]], "relaxed_positions_A": [[2.7, 0.33, 7.56], [5.2, 3.05, 7.56], [3.04, 2.55, 7.39], [4.86, 5.27, 7.39], [1.02, 1.64, 8.93], [1.61, 4.36, 8.93], [0.01, 0.01, 9.29], [2.62, 2.73, 9.29], [4.24, 3.81, 9.67], [3.67, 1.09, 9.67], [2.71, 5.14, 11.21], [5.19, 2.42, 11.22], [2.13, 2.89, 11.2], [0.5, 0.17, 11.2], [3.68, 1.1, 12.72], [4.22, 3.82, 12.72], [2.63, 2.72, 13.1], [0.0, 0.0, 13.1], [1.59, 4.34, 13.48], [1.05, 1.62, 13.48], [2.56, 0.3, 14.99], [0.07, 3.02, 14.99], [3.14, 2.55, 14.99], [4.76, 5.27, 14.99], [1.05, 1.62, 16.5], [1.59, 4.34, 16.5], [0.0, 0.0, 16.88], [2.63, 2.72, 16.88], [4.22, 3.82, 17.26], [3.68, 1.1, 17.26], [2.71, 5.15, 18.77], [5.19, 2.43, 18.77], [2.13, 2.89, 18.77], [0.51, 0.17, 18.77], [3.68, 1.11, 20.28], [4.22, 3.83, 20.28], [2.64, 2.73, 20.67], [5.26, 0.01, 20.67], [1.58, 4.34, 21.03], [1.06, 1.62, 21.04], [2.53, 0.33, 22.52], [0.11, 3.05, 22.51], [3.2, 2.55, 22.58], [4.7, 5.26, 22.58], [1.06, 1.6, 23.91], [1.57, 4.31, 23.91], [0.02, 0.07, 24.45], [2.6, 2.76, 24.45], [4.38, 3.67, 24.95], [3.5, 0.95, 24.89], [1.91, 3.0, 43.03], [1.0, 0.2, 42.93], [2.44, 4.64, 42.51], [0.18, 2.07, 42.62], [3.79, 0.73, 42.09], [4.29, 3.62, 41.96], [2.71, 2.2, 41.22], [5.17, 5.08, 41.24], [1.76, 4.38, 40.82], [0.75, 1.58, 40.72], [4.56, 5.18, 39.49], [3.56, 2.42, 39.36], [0.03, 1.71, 39.04], [2.67, 4.38, 39.02], [1.07, 3.07, 38.33], [1.62, 0.53, 38.25], [0.01, 4.64, 37.55], [2.67, 1.89, 37.55], [4.41, 1.17, 37.24], [3.37, 3.85, 37.14], [1.95, 2.07, 35.83], [0.91, 4.74, 35.73], [2.65, 4.03, 35.42], [0.04, 1.28, 35.42], [3.69, 5.39, 34.72], [4.26, 2.87, 34.62], [2.64, 1.53, 33.92], [0.04, 4.23, 33.92], [1.77, 3.51, 33.61], [0.74, 0.74, 33.51], [4.58, 4.4, 32.2], [3.55, 1.64, 32.1], [0.01, 0.92, 31.79], [2.68, 3.62, 31.79], [1.07, 2.28, 31.09], [1.62, 5.18, 30.99], [0.02, 3.86, 30.3], [2.66, 1.1, 30.29], [4.4, 0.4, 29.99], [3.39, 3.08, 29.88], [1.95, 1.26, 28.59], [0.92, 3.89, 28.48], [2.78, 3.2, 28.14], [0.01, 0.59, 28.15], [3.67, 4.66, 27.48], [4.24, 2.14, 27.35], [2.57, 0.71, 26.65], [0.19, 3.57, 26.77], [1.76, 2.69, 26.34], [0.72, 5.33, 26.32]], "largest_force_eV_per_A": 0.024}, "run_times": ["structure search with the learned potential PET-MAD and D3 (100 atoms): 266 s on 16 vCPUs (AMD EPYC).", "r²SCAN+rVV10 potentials and edges of a bulk crystal in our DFT code, 2 runs (10 to 20 atoms): 5 s each on 16 vCPUs (AMD EPYC).", "HSE06 band edges of a bulk crystal in our DFT code, 2 runs (10 to 20 atoms): 7 to 13 s each on 16 vCPUs (AMD EPYC).", "r²SCAN+rVV10 relaxation of a slab in our DFT code, 5 runs (50 to 100 atoms): 47 to 304 s each on 16 vCPUs (AMD EPYC, Intel Xeon).", "r²SCAN+rVV10 single point of a slab in our DFT code, 5 runs (50 to 100 atoms): 14 to 72 s each on 16 vCPUs (AMD EPYC, Intel Xeon)."]}